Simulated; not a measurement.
{"series": "Reactions of Rh(CH2CHCH2)(CO)2 in the gas: oxidative addition", "what_changes": "the other molecule", "about": "These values are gathered from the members' own records, and the series may have further members that aren't given here. A pair of members is compared in the methods that have both. The methods disagree on it if two put it in opposite orders, each by more than any stated margin, and it's otherwise too close to tell if one is within that margin. Signs are counted likewise. A percentage is null where the mean size is within the margin. Agreement between methods doesn't show that they're right.", "quantities": [{"quantity": "the reaction's enthalpy at 298 K, in kJ/mol", "methods_and_checks": ["Single points in def2-TZVPD in PySCF, on ωB97X-D3(BJ) structures (or in a few cases ωB97X-V's) that the learned potential OrbMol-v2 proposed, with harmonic thermal terms. Each is one reaction of free molecules in the gas, which was listed by rule, and the pair may react faster in another way. Against measurements on small molecules, ωB97M-V missed three of our five marks. Its reaction enthalpies are off by 7 kJ/mol on average (8%) in 27 cases with no transition metal, which passed, and by 20 (24%) in 14 with one, which missed. Its 16 rates of abstraction are off threefold on average, which passed. Its 12 other rates are off twentyfold, and their changes between like cases by 106%, which missed. The worst are its only two of transition metals: Ti(NMe2)4 with NH3 is ten million times too slow, for no known reason, and Fe(CO)4 with H2, which changes spin, 20,000 times too fast. Its 20 activation energies are off by 7 kJ/mol (42%), which missed. In that order CCSD(T), which lacks that Ti case, is off by 6%, 16%, elevenfold, eightfold and 21%. Four more cases have no calculated rate. Nearly all the rates are of silanes and germanes, and none is of Mo, W, Ru, Rh or Ir, nor of an exchange between centres, a silylation, an addition to an oxo or a transfer of O."], "members": [{"member": "Rh(CH2CHCH2)(CO)2 + CH3CH2I → Rh(CH2CHCH2)(C2H5)I(CO)2", "note": "Its own record has doubts.", "ωB97M-V": -39.4, "PW6B95-D3(BJ)": -32.0, "PBE0-D3(BJ)": -35.5, "r²SCAN-D4": -43.7}, {"member": "Rh(CH2CHCH2)(CO)2 + CH3OH → RhH(CH2CHCH2)(CH3O)(CO)2", "note": "Its own record has doubts.", "ωB97M-V": 84.0, "PW6B95-D3(BJ)": 97.8, "PBE0-D3(BJ)": 94.1, "r²SCAN-D4": 68.4}, {"member": "Rh(CH2CHCH2)(CO)2 + CH4 → RhH(CH2CHCH2)(CH3)(CO)2", "note": "Its own record has doubts.", "ωB97M-V": 112.6, "PW6B95-D3(BJ)": 127.9, "PBE0-D3(BJ)": 116.8, "r²SCAN-D4": 104.0}, {"member": "Rh(CH2CHCH2)(CO)2 + Cl2 → Rh(CH2CHCH2)Cl2(CO)2", "ωB97M-V": -213.5, "PW6B95-D3(BJ)": -199.4, "PBE0-D3(BJ)": -198.6, "r²SCAN-D4": -212.9}, {"member": "Rh(CH2CHCH2)(CO)2 + GeH4 → RhH(CH2CHCH2)(GeH3)(CO)2", "note": "Its own record has doubts.", "ωB97M-V": -21.7, "PW6B95-D3(BJ)": -8.8, "PBE0-D3(BJ)": -21.3, "r²SCAN-D4": -25.4}, {"member": "Rh(CH2CHCH2)(CO)2 + H2 → RhH2(CH2CHCH2)(CO)2", "note": "Its own record has doubts.", "ωB97M-V": 27.3, "PW6B95-D3(BJ)": 45.1, "PBE0-D3(BJ)": 31.4, "r²SCAN-D4": 24.0}, {"member": "Rh(CH2CHCH2)(CO)2 + H2O → RhH(CH2CHCH2)(OH)(CO)2", "note": "Its own record has doubts.", "ωB97M-V": 93.5, "PW6B95-D3(BJ)": 106.4, "PBE0-D3(BJ)": 103.9, "r²SCAN-D4": 79.3}, {"member": "Rh(CH2CHCH2)(CO)2 + H2S → RhH(CH2CHCH2)(SH)(CO)2", "note": "Its own record has doubts.", "ωB97M-V": 11.4, "PW6B95-D3(BJ)": 22.1, "PBE0-D3(BJ)": 12.3, "r²SCAN-D4": 3.9}, {"member": "Rh(CH2CHCH2)(CO)2 + HBr → RhH(CH2CHCH2)Br(CO)2", "note": "Its own record has doubts.", "ωB97M-V": -50.8, "PW6B95-D3(BJ)": -38.3, "PBE0-D3(BJ)": -43.8, "r²SCAN-D4": -51.3}, {"member": "Rh(CH2CHCH2)(CO)2 + HCl → RhH(CH2CHCH2)Cl(CO)2", "note": "Its own record has doubts.", "ωB97M-V": -28.3, "PW6B95-D3(BJ)": -14.7, "PBE0-D3(BJ)": -18.9, "r²SCAN-D4": -30.1}, {"member": "Rh(CH2CHCH2)(CO)2 + HF → RhH(CH2CHCH2)F(CO)2", "note": "Its own record has doubts.", "ωB97M-V": 41.6, "PW6B95-D3(BJ)": 55.5, "PBE0-D3(BJ)": 57.2, "r²SCAN-D4": 30.4}, {"member": "Rh(CH2CHCH2)(CO)2 + HI → RhH(CH2CHCH2)I(CO)2", "note": "Its own record has doubts.", "ωB97M-V": -63.6, "PW6B95-D3(BJ)": -53.4, "PBE0-D3(BJ)": -60.8, "r²SCAN-D4": -63.9}, {"member": "Rh(CH2CHCH2)(CO)2 + N2H4 → Rh(CH2CHCH2)(NH2)2(CO)2", "note": "Its own record has doubts.", "ωB97M-V": 39.3, "PW6B95-D3(BJ)": 46.8, "PBE0-D3(BJ)": 46.3, "r²SCAN-D4": 11.6}, {"member": "Rh(CH2CHCH2)(CO)2 + NH3 → RhH(CH2CHCH2)(NH2)(CO)2", "note": "Its own record has doubts.", "ωB97M-V": 121.1, "PW6B95-D3(BJ)": 130.9, "PBE0-D3(BJ)": 123.4, "r²SCAN-D4": 101.0}, {"member": "Rh(CH2CHCH2)(CO)2 + PH3 → RhH(CH2CHCH2)(PH2)(CO)2", "note": "Its own record has doubts.", "ωB97M-V": 19.6, "PW6B95-D3(BJ)": 30.4, "PBE0-D3(BJ)": 17.6, "r²SCAN-D4": 10.6}, {"member": "Rh(CH2CHCH2)(CO)2 + Si2H6 → Rh(CH2CHCH2)(SiH3)2(CO)2", "note": "Its own record has doubts.", "ωB97M-V": -69.5, "PW6B95-D3(BJ)": -53.3, "PBE0-D3(BJ)": -60.1, "r²SCAN-D4": -60.7}, {"member": "Rh(CH2CHCH2)(CO)2 + SiH2Cl2 → Rh(CH2CHCH2)(SiH2Cl)Cl(CO)2", "note": "Its own record has doubts.", "ωB97M-V": 9.7, "PW6B95-D3(BJ)": 18.8, "PBE0-D3(BJ)": 12.0, "r²SCAN-D4": 8.2}, {"member": "Rh(CH2CHCH2)(CO)2 + SiH2Cl2 → RhH(CH2CHCH2)(SiHCl2)(CO)2", "note": "Its own record has doubts.", "ωB97M-V": -43.8, "PW6B95-D3(BJ)": -26.7, "PBE0-D3(BJ)": -40.1, "r²SCAN-D4": -42.2}, {"member": "Rh(CH2CHCH2)(CO)2 + SiH4 → RhH(CH2CHCH2)(SiH3)(CO)2", "note": "Its own record has doubts.", "ωB97M-V": -18.3, "PW6B95-D3(BJ)": -4.0, "PBE0-D3(BJ)": -18.5, "r²SCAN-D4": -22.7}, {"member": "Rh(CH2CHCH2)(CO)2 + SiHCl3 → RhH(CH2CHCH2)(SiCl3)(CO)2", "note": "Its own record has doubts.", "ωB97M-V": -50.5, "PW6B95-D3(BJ)": -32.5, "PBE0-D3(BJ)": -45.5, "r²SCAN-D4": -45.6}], "agreement": {"margin": 4.0, "all methods": {"on_each_member's_sign": {"agree": 18, "disagree": 0, "too_close_to_tell": 2}, "on_each_pair's_order": {"agree": 174, "disagree": 2, "too_close_to_tell": 14}}, "PW6B95-D3(BJ) against ωB97M-V": {"on_each_member's_sign": {"agree": 19, "disagree": 0, "too_close_to_tell": 1}, "on_each_pair's_order": {"agree": 181, "disagree": 1, "too_close_to_tell": 8}, "mean_difference": 12.9, "mean_absolute_difference_as_percent_of_the_mean_size": 22.2, "mean_absolute_difference_in_changes_between_members_as_percent_of_their_mean_size": 4.3}, "PBE0-D3(BJ) against ωB97M-V": {"on_each_member's_sign": {"agree": 20, "disagree": 0}, "on_each_pair's_order": {"agree": 182, "disagree": 0, "too_close_to_tell": 8}, "mean_difference": 5.56, "mean_absolute_difference_as_percent_of_the_mean_size": 10.0, "mean_absolute_difference_in_changes_between_members_as_percent_of_their_mean_size": 6.5}, "r²SCAN-D4 against ωB97M-V": {"on_each_member's_sign": {"agree": 19, "disagree": 0, "too_close_to_tell": 1}, "on_each_pair's_order": {"agree": 177, "disagree": 1, "too_close_to_tell": 12}, "mean_difference": -5.89, "mean_absolute_difference_as_percent_of_the_mean_size": 12.9, "mean_absolute_difference_in_changes_between_members_as_percent_of_their_mean_size": 11.4}}}, {"quantity": "the enthalpy of the fastest path's highest saddle over the free reactants at 298 K, in kJ/mol", "methods_and_checks": ["Single points in def2-TZVPD in PySCF, on ωB97X-D3(BJ) structures (or in a few cases ωB97X-V's) that the learned potential OrbMol-v2 proposed, with harmonic thermal terms. Each is one reaction of free molecules in the gas, which was listed by rule, and the pair may react faster in another way. Against measurements on small molecules, ωB97M-V missed three of our five marks. Its reaction enthalpies are off by 7 kJ/mol on average (8%) in 27 cases with no transition metal, which passed, and by 20 (24%) in 14 with one, which missed. Its 16 rates of abstraction are off threefold on average, which passed. Its 12 other rates are off twentyfold, and their changes between like cases by 106%, which missed. The worst are its only two of transition metals: Ti(NMe2)4 with NH3 is ten million times too slow, for no known reason, and Fe(CO)4 with H2, which changes spin, 20,000 times too fast. Its 20 activation energies are off by 7 kJ/mol (42%), which missed. In that order CCSD(T), which lacks that Ti case, is off by 6%, 16%, elevenfold, eightfold and 21%. Four more cases have no calculated rate. Nearly all the rates are of silanes and germanes, and none is of Mo, W, Ru, Rh or Ir, nor of an exchange between centres, a silylation, an addition to an oxo or a transfer of O."], "members": [{"member": "Rh(CH2CHCH2)(CO)2 + CH3CH2I → Rh(CH2CHCH2)(C2H5)I(CO)2", "note": "Its own record has doubts.", "ωB97M-V": 145.1, "PW6B95-D3(BJ)": 135.1, "PBE0-D3(BJ)": 134.9, "r²SCAN-D4": 120.8}, {"member": "Rh(CH2CHCH2)(CO)2 + CH3OH → RhH(CH2CHCH2)(CH3O)(CO)2", "note": "Its own record has doubts.", "ωB97M-V": 167.6, "PW6B95-D3(BJ)": 173.7, "PBE0-D3(BJ)": 165.8, "r²SCAN-D4": 133.4}, {"member": "Rh(CH2CHCH2)(CO)2 + CH4 → RhH(CH2CHCH2)(CH3)(CO)2", "note": "Its own record has doubts.", "ωB97M-V": 156.0, "PW6B95-D3(BJ)": 170.6, "PBE0-D3(BJ)": 156.6, "r²SCAN-D4": 148.4}, {"member": "Rh(CH2CHCH2)(CO)2 + GeH4 → RhH(CH2CHCH2)(GeH3)(CO)2", "note": "Its own record has doubts.", "ωB97M-V": 7.9, "PW6B95-D3(BJ)": 16.3, "PBE0-D3(BJ)": 3.5, "r²SCAN-D4": 1.2}, {"member": "Rh(CH2CHCH2)(CO)2 + H2 → RhH2(CH2CHCH2)(CO)2", "note": "Its own record has doubts.", "ωB97M-V": 42.2, "PW6B95-D3(BJ)": 59.5, "PBE0-D3(BJ)": 43.9, "r²SCAN-D4": 38.6}, {"member": "Rh(CH2CHCH2)(CO)2 + H2O → RhH(CH2CHCH2)(OH)(CO)2", "note": "Its own record has doubts.", "ωB97M-V": 175.9, "PW6B95-D3(BJ)": 181.2, "PBE0-D3(BJ)": 173.9, "r²SCAN-D4": 142.9}, {"member": "Rh(CH2CHCH2)(CO)2 + H2S → RhH(CH2CHCH2)(SH)(CO)2", "note": "Its own record has doubts.", "ωB97M-V": 62.0, "PW6B95-D3(BJ)": 68.0, "PBE0-D3(BJ)": 56.1, "r²SCAN-D4": 46.7}, {"member": "Rh(CH2CHCH2)(CO)2 + HBr → RhH(CH2CHCH2)Br(CO)2", "note": "Its own record has doubts.", "ωB97M-V": 42.9, "PW6B95-D3(BJ)": 45.9, "PBE0-D3(BJ)": 37.2, "r²SCAN-D4": 29.5}, {"member": "Rh(CH2CHCH2)(CO)2 + HCl → RhH(CH2CHCH2)Cl(CO)2", "note": "Its own record has doubts.", "ωB97M-V": 55.6, "PW6B95-D3(BJ)": 59.5, "PBE0-D3(BJ)": 49.6, "r²SCAN-D4": 32.5}, {"member": "Rh(CH2CHCH2)(CO)2 + HF → RhH(CH2CHCH2)F(CO)2", "note": "Its own record has doubts.", "ωB97M-V": 151.2, "PW6B95-D3(BJ)": 157.2, "PBE0-D3(BJ)": 152.7, "r²SCAN-D4": 119.2}, {"member": "Rh(CH2CHCH2)(CO)2 + HI → RhH(CH2CHCH2)I(CO)2", "note": "Its own record has doubts.", "ωB97M-V": -0.5, "PW6B95-D3(BJ)": -1.4, "PBE0-D3(BJ)": -12.5, "r²SCAN-D4": -20.6}, {"member": "Rh(CH2CHCH2)(CO)2 + N2H4 → Rh(CH2CHCH2)(NH2)2(CO)2", "note": "Its own record has doubts.", "ωB97M-V": 205.7, "PW6B95-D3(BJ)": 194.2, "PBE0-D3(BJ)": 191.6, "r²SCAN-D4": 146.3}, {"member": "Rh(CH2CHCH2)(CO)2 + NH3 → RhH(CH2CHCH2)(NH2)(CO)2", "note": "Its own record has doubts.", "ωB97M-V": 171.2, "PW6B95-D3(BJ)": 177.8, "PBE0-D3(BJ)": 167.8, "r²SCAN-D4": 145.4}, {"member": "Rh(CH2CHCH2)(CO)2 + PH3 → RhH(CH2CHCH2)(PH2)(CO)2", "note": "Its own record has doubts.", "ωB97M-V": 39.0, "PW6B95-D3(BJ)": 43.6, "PBE0-D3(BJ)": 32.8, "r²SCAN-D4": 29.2}, {"member": "Rh(CH2CHCH2)(CO)2 + Si2H6 → Rh(CH2CHCH2)(SiH3)2(CO)2", "note": "Its own record has doubts.", "ωB97M-V": 27.5, "PW6B95-D3(BJ)": 25.5, "PBE0-D3(BJ)": 24.5, "r²SCAN-D4": 25.8}, {"member": "Rh(CH2CHCH2)(CO)2 + SiH2Cl2 → Rh(CH2CHCH2)(SiH2Cl)Cl(CO)2", "note": "Its own record has doubts.", "ωB97M-V": 67.0, "PW6B95-D3(BJ)": 66.9, "PBE0-D3(BJ)": 63.5, "r²SCAN-D4": 58.1}, {"member": "Rh(CH2CHCH2)(CO)2 + SiH4 → RhH(CH2CHCH2)(SiH3)(CO)2", "note": "Its own record has doubts.", "ωB97M-V": 7.2, "PW6B95-D3(BJ)": 15.2, "PBE0-D3(BJ)": 1.4, "r²SCAN-D4": -1.4}, {"member": "Rh(CH2CHCH2)(CO)2 + SiHCl3 → RhH(CH2CHCH2)(SiCl3)(CO)2", "note": "Its own record has doubts.", "ωB97M-V": -1.6, "PW6B95-D3(BJ)": 2.8, "PBE0-D3(BJ)": -4.7, "r²SCAN-D4": -4.4}], "agreement": {"margin": 4.0, "all methods": {"on_each_member's_sign": {"agree": 14, "disagree": 0, "too_close_to_tell": 4}, "on_each_pair's_order": {"agree": 131, "disagree": 3, "too_close_to_tell": 19}}, "PW6B95-D3(BJ) against ωB97M-V": {"on_each_member's_sign": {"agree": 16, "disagree": 0, "too_close_to_tell": 2}, "on_each_pair's_order": {"agree": 143, "disagree": 0, "too_close_to_tell": 10}, "mean_difference": 3.87, "mean_absolute_difference_as_percent_of_the_mean_size": 7.8, "mean_absolute_difference_in_changes_between_members_as_percent_of_their_mean_size": 9.4}, "PBE0-D3(BJ) against ωB97M-V": {"on_each_member's_sign": {"agree": 14, "disagree": 0, "too_close_to_tell": 4}, "on_each_pair's_order": {"agree": 146, "disagree": 0, "too_close_to_tell": 7}, "mean_difference": -4.63, "mean_absolute_difference_as_percent_of_the_mean_size": 6.0, "mean_absolute_difference_in_changes_between_members_as_percent_of_their_mean_size": 5.9}, "r²SCAN-D4 against ωB97M-V": {"on_each_member's_sign": {"agree": 14, "disagree": 0, "too_close_to_tell": 4}, "on_each_pair's_order": {"agree": 133, "disagree": 3, "too_close_to_tell": 17}, "mean_difference": -18.3, "mean_absolute_difference_as_percent_of_the_mean_size": 21.6, "mean_absolute_difference_in_changes_between_members_as_percent_of_their_mean_size": 19.8}}}]}